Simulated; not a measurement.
{"material": "amorphous Si₇₈Al₁₇Ta₅ oxide", "family": "silicate, aluminate and oxynitride glasses", "design": {"Al": 17, "Mg": 0, "Sr": 0, "La": 0, "Y": 0, "Sc": 0, "Ta": 5, "Ti": 0, "nitrogen": 0}, "nominal_atomic_percent": {"Si": 26.53, "Al": 5.78, "Ta": 1.7, "O": 65.99}, "method": "One small cell of this glass, which a learned potential quenched from the melt. r²SCAN in the DFT code relaxed the atoms without spin, in a cell whose volume the potential had set, and HSE06 was run on the result. A gap lies between a cell's highest filled and lowest empty levels at Γ, so tail and defect states count. The formation energy is from the elements' crystals and O₂ and N₂ molecules, with no correction. The quench is many orders of magnitude faster than any real melt's, and the glass has no hydrogen or pores, so a deposited film may be denser or lighter. This composition may crystallise or unmix when it is really melted.", "check_against_measurements": "None of these values has been checked against measurements.", "atoms_in_the_cell": {"Al": 4, "O": 53, "Si": 21, "Ta": 2}, "shows_crystalline_order": false, "formation_energy_ev_per_atom": -2.931, "r2scan_gap_ev": 5.159, "hse06_gap_ev": 6.382, "relaxation": {"converged": true, "steps": 7, "energy_change_ev": -0.086, "largest_force_left_ev_per_angstrom": 0.04}, "structure_from_the_learned_potential": {"cubic_cell_side_angstrom": 10.64, "positions_angstrom": {"Al": [[7.565, 5.975, 1.575], [8.183, 7.832, 3.404], [0.339, 0.733, 9.111], [4.438, 2.937, 6.569]], "O": [[5.535, 1.971, 7.534], [3.017, 9.839, 6.174], [1.065, 8.228, 0.038], [6.569, 5.649, 0.22], [9.027, 8.922, 9.687], [5.544, 8.957, 1.753], [5.606, 6.116, 8.406], [4.135, 10.533, 8.628], [8.159, 6.56, 8.885], [1.62, 1.657, 9.788], [5.241, 10.457, 3.797], [7.647, 9.4, 3.701], [1.238, 3.509, 5.567], [0.241, 4.507, 3.335], [0.854, 7.425, 2.576], [4.326, 4.623, 6.702], [1.669, 4.233, 9.238], [4.738, 2.718, 2.285], [0.828, 9.865, 8.524], [9.48, 0.883, 9.895], [0.534, 2.16, 7.62], [5.832, 8.855, 7.503], [3.208, 2.369, 7.896], [4.261, 2.478, 4.923], [1.046, 0.78, 5.427], [7.905, 7.772, 1.566], [5.345, 4.663, 3.822], [4.79, 2.037, 10.148], [9.564, 7.291, 4.234], [0.402, 3.751, 0.865], [7.427, 10.254, 0.501], [6.452, 5.935, 5.868], [2.051, 5.914, 0.723], [9.531, 2.244, 5.403], [2.572, 10.249, 3.625], [6.341, 8.075, 10.063], [8.439, 8.604, 7.174], [7.385, 1.425, 3.95], [2.819, 4.211, 3.567], [0.001, 7.413, 8.357], [7.8, 3.985, 4.573], [7.197, 6.292, 3.351], [9.287, 2.667, 2.741], [1.346, 6.148, 4.863], [0.953, 8.752, 4.955], [4.17, 7.249, 6.495], [2.962, 3.424, 0.702], [7.451, 0.037, 8.487], [3.098, 8.303, 1.73], [3.586, 0.676, 1.283], [8.936, 5.019, 1.601], [2.662, 8.035, 8.61], [6.97, 10.514, 5.913]], "Si": [[3.999, 2.227, 0.928], [8.351, 10.407, 9.81], [1.463, 4.604, 4.357], [1.782, 2.743, 8.63], [1.79, 7.45, 1.262], [6.711, 5.175, 4.466], [10.019, 3.979, 2.095], [1.132, 8.383, 9.063], [6.788, 10.597, 4.31], [0.407, 2.161, 5.926], [1.862, 10.067, 5.047], [7.184, 9.671, 7.241], [4.271, 3.466, 3.662], [4.534, 1.443, 8.66], [0.514, 7.393, 4.169], [8.493, 2.559, 4.162], [9.078, 7.834, 8.473], [5.123, 5.989, 6.856], [1.762, 4.386, 0.259], [6.812, 8.782, 0.812], [6.647, 6.55, 9.535]], "Ta": [[3.927, 8.903, 7.498], [3.993, 9.888, 2.414]]}}, "structure_relaxed_by_dft": {"cubic_cell_side_angstrom": 10.64, "positions_angstrom": {"Al": [[7.562, 5.984, 1.573], [8.184, 7.845, 3.407], [0.346, 0.735, 9.125], [4.445, 2.935, 6.575]], "O": [[5.538, 1.994, 7.561], [3.024, 9.812, 6.16], [1.017, 8.199, 0.029], [6.595, 5.616, 0.213], [9.048, 8.938, 9.641], [5.554, 8.999, 1.701], [5.619, 6.096, 8.41], [4.086, 10.561, 8.616], [8.177, 6.555, 8.874], [1.625, 1.664, 9.789], [5.233, 10.49, 3.76], [7.65, 9.415, 3.716], [1.274, 3.499, 5.554], [0.269, 4.497, 3.336], [0.894, 7.449, 2.593], [4.338, 4.625, 6.668], [1.655, 4.243, 9.248], [4.717, 2.689, 2.297], [0.848, 9.875, 8.534], [9.483, 0.902, 9.883], [0.547, 2.157, 7.618], [5.797, 8.853, 7.549], [3.207, 2.409, 7.903], [4.27, 2.455, 4.935], [1.083, 0.775, 5.434], [7.917, 7.78, 1.568], [5.387, 4.615, 3.826], [4.771, 2.055, 10.16], [9.569, 7.267, 4.214], [0.364, 3.741, 0.855], [7.463, 10.261, 0.487], [6.452, 5.947, 5.867], [2.017, 5.902, 0.745], [9.561, 2.228, 5.379], [2.566, 10.176, 3.617], [6.391, 8.058, 10.065], [8.392, 8.594, 7.155], [7.378, 1.437, 3.982], [2.855, 4.233, 3.591], [10.637, 7.43, 8.305], [7.828, 3.997, 4.579], [7.181, 6.305, 3.354], [9.269, 2.671, 2.734], [1.367, 6.151, 4.865], [0.914, 8.743, 4.993], [4.161, 7.246, 6.537], [2.924, 3.415, 0.731], [7.453, 0.033, 8.478], [3.098, 8.321, 1.637], [3.563, 0.665, 1.275], [8.954, 5.063, 1.66], [2.655, 8.024, 8.65], [6.888, 10.502, 5.918]], "Si": [[3.978, 2.225, 0.934], [8.367, 10.415, 9.789], [1.486, 4.611, 4.358], [1.782, 2.756, 8.639], [1.783, 7.451, 1.25], [6.731, 5.181, 4.473], [10.011, 3.983, 2.108], [1.11, 8.378, 9.056], [6.768, 10.606, 4.311], [0.433, 2.164, 5.924], [1.855, 10.042, 5.047], [7.148, 9.665, 7.246], [4.285, 3.448, 3.678], [4.524, 1.459, 8.672], [0.519, 7.384, 4.176], [8.501, 2.567, 4.166], [9.068, 7.836, 8.441], [5.131, 5.986, 6.863], [1.726, 4.381, 0.268], [6.839, 8.797, 0.795], [6.674, 6.53, 9.533]], "Ta": [[3.896, 8.898, 7.517], [3.995, 9.875, 2.39]]}}, "run_times": ["a learned potential's quench at 7 K/ps in LAMMPS, 4 melts to a run, 4 runs (400 atoms): 3,876 to 3,936 s each on 4 vCPUs (AMD EPYC).", "a learned potential's quench of 6 small cells in LAMMPS (79 atoms): 328 s on 4 vCPUs (AMD EPYC).", "r²SCAN relaxation, 6 runs (79 to 80 atoms): 21 to 51 s each on 16 vCPUs (AMD EPYC).", "r²SCAN single point, 6 runs (79 to 80 atoms): 8 to 11 s each on 16 vCPUs (AMD EPYC).", "HSE06 single point, 6 runs (79 to 80 atoms): 18 to 23 s each on 16 vCPUs (AMD EPYC, Intel Xeon)."]}